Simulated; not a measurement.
{"formula": "Hf(P2S6)2", "space_group": "I4_1/a", "property": "lattice thermal conductivity", "of": {"temperature_K": 300}, "method": {"name": "the phonons' Boltzmann equation with three-phonon, four-phonon and isotope scattering, and wave-like tunnelling between branches, on forces from r²SCAN", "program": "The DFT code, phono3py 4.13 and FourPhonon 1.3, with our own scripts for the force constants", "known_error": "In our test of r²SCAN near 300 K on 44 crystals that are bonded in three dimensions, it lay typically 13% above single crystals' measured values and 50% above polycrystals', and one in ten was off by a factor of 2."}, "notes": ["The crystal is taken as perfectly ordered, and any mixing of its elements on one kind of site, as in a solid solution, would usually lower the conductivity, and greatly if their masses differ widely.", "The conductivity is a mean over directions, for the perfect lattice as it is at 0 K, whether or not that survives to this temperature.", "The force constants were fitted to the forces in 44 randomly displaced supercells, with Born charges found by perturbation theory with r²SCAN.", "The strongest bonds set the cubic forces' share, which says little of a loosely held atom.", "The carriers' medians are weighted by the heat that each mode carries, and that of the free path needn't be the product of the other two. These medians follow whichever modes still carry the heat, so more scattering can raise them.", "Branches are counted from the lowest at each wavevector.", "The phonons' mesh has 250 wavevectors, and a listed mode's share of the heat is that of all its equivalent wavevectors together. The modes nearest Γ also stand for the longer waves that the mesh misses, so their shares, and those of the lowest frequencies, depend on the mesh. The four-phonon rates are sampled at random, so the lifetime and share of a mode that is scattered mostly that way can be far off.", "Tunnelling between branches is in the conductivity, and is left out of the shares of the heat and of the medians.", "An element's sites are numbered in the order in which the structure lists them.", "Wavevectors q are in the reciprocal axes of the conventional cell. After ≡ comes the shortest equivalent one.", "The values leave out spin–orbit coupling.", "The remaining notes are on the crystal's structure and ground state.", "The gap in r²SCAN is typically 20 to 30% too narrow, by our tests."], "values": {"conductivity_W_per_m_K": 0.63, "conductivity_by_axis_W_per_m_K": {"a": 0.51, "b": 0.51, "c": 0.87}, "isotopically_pure_conductivity_W_per_m_K": 0.63, "conductivity_in_100_nm_grains_W_per_m_K": 0.57, "conductivity_by_axis_within_one_100_nm_grain_W_per_m_K": {"a": 0.46, "b": 0.46, "c": 0.79}, "frequency_below_which_heat_is_carried_in_100_nm_grains_cm-1": {"50%": 43, "90%": 176}, "percent_of_heat_by_the_lowest_three_branches_in_100_nm_grains": 46, "lattice_thermal_diffusivity_mm2_per_s": 0.43, "isochoric_heat_capacity_MJ_per_m3_K": 1.47, "heat_carriers": {"median_free_path_nm": 7.0, "median_speed_km_per_s": 1.6, "median_lifetime_ps": 4.1, "percent_of_heat_capacity_that_carries_half_the_heat": 1.0}, "frequency_below_which_heat_is_carried_cm-1": {"50%": 40, "90%": 156}, "percent_of_heat_by_frequency_cm-1": {"0 to 25": 31, "25 to 50": 37, "50 to 75": 10, "75 to 100": 6, "100 to 125": 2, "125 to 150": 2, "150 to 175": 2, "175 to 200": 2, "200 to 225": 1, "225 to 250": 2, "over 250": 5}, "percent_of_heat_by_branch": {"1": 20, "2": 18, "3": 11, "4": 3, "5": 16, "6": 3, "7 to 102": 29}, "modes_that_carry_the_most_heat": [{"branch": 5, "at": "q = (0, 0, 1/5)", "equivalent_wavevectors": 2, "frequency_cm-1": 43, "speed_km_per_s": 5.8, "lifetime_ps": 8.2, "percent_of_heat": 6.4}, {"branch": 5, "at": "q = (1/5, 0, 1/5)", "equivalent_wavevectors": 8, "frequency_cm-1": 47, "speed_km_per_s": 3.9, "lifetime_ps": 5.4, "percent_of_heat": 5.6}, {"branch": 1, "at": "q = (1/5, 0, 0)", "equivalent_wavevectors": 4, "frequency_cm-1": 7, "speed_km_per_s": 1.7, "lifetime_ps": 45, "percent_of_heat": 4.0}, {"branch": 3, "at": "q = (1/5, 0, 0)", "equivalent_wavevectors": 4, "frequency_cm-1": 16, "speed_km_per_s": 3.1, "lifetime_ps": 13, "percent_of_heat": 4.0}, {"branch": 2, "at": "q = (1/5, 0, 1/5)", "equivalent_wavevectors": 8, "frequency_cm-1": 18, "speed_km_per_s": 2.2, "lifetime_ps": 8.2, "percent_of_heat": 2.8}, {"branch": 1, "at": "q = (1/5, 0, 1/5)", "equivalent_wavevectors": 8, "frequency_cm-1": 14, "speed_km_per_s": 1.9, "lifetime_ps": 10, "percent_of_heat": 2.7}, {"branch": 2, "at": "q = (1/5, 1/5, 1/5)", "equivalent_wavevectors": 8, "frequency_cm-1": 22, "speed_km_per_s": 2.2, "lifetime_ps": 7.5, "percent_of_heat": 2.2}, {"branch": 2, "at": "q = (1/5, 0, 0)", "equivalent_wavevectors": 4, "frequency_cm-1": 9, "speed_km_per_s": 1.6, "lifetime_ps": 21, "percent_of_heat": 1.8}], "heat_capacity_weighted_anharmonic_linewidth_percent_of_frequency": 3.4, "cubic_forces_at_classical_thermal_displacements_percent_of_harmonic": 16, "four_phonon_percent_of_heat_carrying_phonons_scattering": 30, "tunnelling_percent_of_conductivity": 34}, "structure": {"origin_choice": 2, "cell": {"a": 12.894, "c": 9.678}, "sites": [["Hf", "4a", 0, 0.25, 0.125], ["P", "16f", 0.0063, 0.0696, 0.3786], ["S", "16f", 0.0717, 0.4232, 0.5732], ["S", "16f", 0.0724, 0.3638, 0.9037], ["S", "16f", 0.0881, 0.424, 0.2138]], "relaxed_in": "r²SCAN", "starting_structure": "a guess, made by putting other elements into another crystal's structure, and relaxing or resizing it with learned potentials"}, "ground_state": {"method": "r²SCAN", "program": "dft", "energy_above_hull_meV_per_atom": 7, "magnetic_order": "none"}, "notes_on_the_results": {"notes": ["The conductivity would be 41% higher without four-phonon scattering, and 1% lower in the relaxation-time approximation.", "Our own correction for the longest sound waves, which phono3py's mesh samples poorly, gives 10% of the conductivity.", "The grains' walls are taken to scatter every phonon. The conductivity in grains includes 0.21 W/(m K) of tunnelling, which was calculated again with the walls' scattering added to the modes' widths. The values by axis within one grain include tunnelling.", "Tunnelling isn't calculated again for the mean values without four-phonon scattering and with one isotope of each element, but is held at 0.21 W/(m K).", "By the fitted force constants, the lowest optical mode at Γ is 40 cm⁻¹, moving the atoms mostly perpendicular to c, with 76% of its kinetic energy on S (46% on S2 and 21% on S1) and 17% on Hf; and the lowest mode of the waves that double the cell, at the zone-boundary point q = (0, 0, 1) ≡ (1, 0, 0), is 20 cm⁻¹, with 77% of its kinetic energy on S (44% on S2 and 23% on S1) and 14% on Hf. Under 40 cm⁻¹ the fit can be off by tens of cm⁻¹, and can hide a weak instability. A mode can be low because its atoms are heavy, so these shares needn't show which atom is held most loosely.", "A separate calculation of its harmonic spectrum, by frozen waves, found no imaginary mode at its own wavevectors."]}, "run_times": {"this_property": ["Drawing of randomly displaced supercells: 3 s on 4 vCPUs (Intel Xeon).", "r²SCAN single point, 48 runs: from 11 s (136 atoms, 2 k-points) to 3.0 min (170 atoms, 2×2×2 k-mesh) on 16 vCPUs, summing to 30 min.", "r²SCAN DFPT permittivity and Born charges with their ground state (34 atoms, 3×3×3 k-mesh, further k-points of its own for the field's response): 1.8 min on 16 vCPUs (Intel Xeon).", "phono3py and FourPhonon, phonon Boltzmann transport with three-phonon scattering and randomly sampled four-phonon processes, after a fit of force constants to given forces (34 atoms, 250 three-phonon q-points): 5.3 min on 16 vCPUs (Intel Xeon).", "Together these used 10 vCPU-hours."]}}